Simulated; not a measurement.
{"formula": "Y6Pd13Al4", "space_group": "Im-3m", "property": "plasma frequency and Fermi velocity", "method": {"name": "r²SCAN", "program": "The DFT code and BoltzTraP2 26.3.1", "known_error": "In our tests on 28 metals, its plasma frequencies missed the measured ones by 13% in the median and were mostly too high, most of all in the magnets Fe and FeSn, at 1.7 and 2.6 times the measured."}, "notes": ["BoltzTraP2 interpolated the bands from 145 irreducible k-points. The sums over the Fermi surface are at 300 K, without spin–orbit coupling. The plasma frequency is Drude's, unscreened. All electrons are taken to have one mean free path λ, which isn't calculated. Correlations that make electrons heavier are left out."], "values": {"plasma_frequency_eV": 2.91, "rms_fermi_velocity_1e5_m_per_s": 4.18, "resistivity_times_mean_free_path_1e-16_ohm_m2": 26.2}, "structure": {"cell": {"a": 9.478}, "sites": [["Y", "12e", 0.3007, 0, 0], ["Pd", "2a", 0, 0, 0], ["Pd", "24h", 0, 0.3241, 0.3241], ["Al", "8c", 0.25, 0.25, 0.25]], "relaxed_in": "r²SCAN", "starting_structure": "a guess, made by putting other elements into another crystal's structure, and relaxing or resizing it with learned potentials"}, "ground_state": {"method": "r²SCAN", "program": "dft", "energy_above_hull_meV_per_atom": 0, "magnetic_order": "none"}, "notes_on_the_results": {"notes": ["On their own k-mesh, these sums have 0.34 states per eV and atom at the Fermi level."]}, "run_times": {"this_property": ["r²SCAN single point with band energies, 7 runs (23 atoms, 5×5×5 k-mesh): from 5 s (bands at 16 k-points) to 81 s (bands at 320 k-points) on 16 vCPUs, summing to 4.8 min.", "BoltzTraP2, band interpolation and Boltzmann transport, 4 runs (23 atoms, 10 bands): from 3 s (16 irreducible k-points) to 4 s (145 irreducible k-points) on 4 vCPUs (Intel Xeon), summing to 14 s.", "Together these used 77 vCPU-minutes."]}}